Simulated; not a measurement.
{"formula": "Fr2PdO2", "space_group": "Immm", "property": "relaxed structure and formation energy", "method": {"name": "r²SCAN", "program": "dft", "known_error": "On oxides and halides in our tests, it missed measured formation enthalpies by 0.07 eV per atom and volumes by 1% on average."}, "notes": ["A learned potential took the relaxation's first steps, and DFT finished it. No distortion of lower symmetry was looked for, except any that an order of spins or orbitals brings, so the crystal may be unstable against one.", "The values with spin–orbit coupling rest on a further run, with no atom moved. All the others leave it out.", "The hull is built from a list of measured and predicted phases of these elements, in the same method. Most of those were relaxed by a learned potential and then loosely by DFT, which in a few left the potential's cell as it was.", "Our list of phases has no other structure of this formula, so none was compared.", "Nearly all the compounds of Fr from which the hull is built are copies of like elements' compounds, so a missing competing phase is likelier than usual.", "Francium has no stable isotope, so this crystal is radioactive."], "caution": "Some of these results are doubtful; see the notes after them.", "values": {"formation_energy_eV_per_atom": -0.907, "energy_above_hull_meV_per_atom": 113, "band_gap_eV": 0.91, "gap_is_direct": false, "least_direct_gap_eV": 1.11, "density_g_per_cm3": 8.92, "volume_Å3_per_atom": 21.75, "magnetic_order": "none", "formation_energy_with_spin_orbit_eV_per_atom": -0.917, "band_gap_with_spin_orbit_eV": 0.92, "least_direct_gap_with_spin_orbit_eV": 1.11, "dimensions_of_bonding": 3, "is_polar": false, "nearest_neighbours_Å": {"Pd–O": 2.13, "Fr–O": 3.14}, "neighbours": {"Fr": "6 O (4 at 3.14 and 2 at 3.41 Å) and 2 Fr at 3.40 Å", "Pd": "4 O at 2.13 Å [PdO₄ square, angles 74 to 106°]", "O": "2 Pd at 2.13 Å (106° apart) and 6 Fr (4 at 3.14 and 2 at 3.41 Å)"}, "shortest_distances_of_other_pairs_Å": {"Pd–Pd": 3.4, "Fr–Pd": 3.59}, "lowest_mixture_of_other_formulas": [{"formula": "Fr3Pd2O4", "space_group": "Cmcm", "share_of_atoms": 0.72, "formation_energy_eV_per_atom": -1.065, "structure_is_by_analogy": true}, {"formula": "Fr2O", "space_group": "R-3m", "share_of_atoms": 0.24, "formation_energy_eV_per_atom": -1.058, "structure_is_by_analogy": true}, {"formula": "Pd", "share_of_atoms": 0.04}], "energy_above_that_mixture_meV_per_atom": 113}, "structure": {"cell": {"a": 3.398, "b": 6.462, "c": 9.905}, "sites": [["Fr", "4i", 0, 0, 0.319], ["Pd", "2b", 0, 0.5, 0.5], ["O", "4g", 0, 0.1991, 0]], "relaxed_in": "r²SCAN", "before_relaxation": {"source": "a guess, made by putting other elements into another crystal's structure, with its cell estimated from like compounds, by learned potentials and a fit to DFT's volumes", "space_group": "Immm", "cell": {"a": 3.386, "b": 6.535, "c": 9.802}, "sites": [["Fr", "4i", 0, 0, 0.3197], ["Pd", "2b", 0, 0.5, 0.5], ["O", "4g", 0, 0.2009, 0]]}}, "notes_on_the_results": {"notes": ["Through its 4 O, Pd shares edges with 2 Pd. That count leaves out Fr.", "The formation energy is relative to bcc Fr (a calculated form, as the solid has never been made), fcc Pd (ferromagnetic in r²SCAN, unlike the real metal; the moments lower that metal by about 10 meV per Pd atom) and O₂ molecules.", "The relaxed crystal is itself among the listed phases, one built by analogy with a form of K₂PdO₂.", "No moments survive from a start with parallel spins.", "The band gap is indirect, from the zone-boundary point k = (0.5, 0, 0.5) to the zone-boundary point k = (0.5, 0.5, 0.5). The least direct gap lies at a point near k = (0.5, 0.27, 0.5). Here k is in the reciprocal axes of the conventional cell.", "In our tests on compounds of Rh, Ir, Pd, Pt or Au with oxygen or a halogen, so narrow a gap in r²SCAN was typically 45 to 65% narrower than HSE06's, which may itself be too wide."]}, "run_times": {"relaxation_and_ground_state": ["The learned potential PET-MAD, first guess at the structure, which DFT may not use (5 atoms): 12 s on 4 vCPUs (AMD EPYC).", "r²SCAN single point, 3 runs (5 atoms): from 4 s (128 k-points) to 9 s (96 k-points, spin-polarised) on 4 vCPUs (AMD EPYC), summing to 20 s.", "r²SCAN relaxation (5 atoms, 189 k-points, 5 steps): 16 s on 4 vCPUs (AMD EPYC).", "r²SCAN single point with band energies, 3 runs (5 atoms, 288 k-points): from 5 s (bands at 37 k-points) to 9 s (bands at 193 k-points) on 4 vCPUs (AMD EPYC), summing to 19 s.", "r²SCAN+SOC single point with band energies (5 atoms, 128 k-points, bands at 12 k-points): 19 s on 4 vCPUs (AMD EPYC).", "Together these used 5.7 vCPU-minutes."]}}